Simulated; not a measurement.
{"material": "P6₃/mmc Sm(0001) on R3m GeTe(11-20)", "family": "metals on semiconductors and insulators", "design": {"substrate": "GeTe", "film": "Sm", "fit": 1}, "method": "One abrupt interface between two stoichiometric slabs in vacuum, at 0 K, with the film strained to the substrate. Indices are on the axes of each space group's standard setting. Each crystal was relaxed beforehand in r²SCAN+rVV10 in VASP. The learned potential PET-MAD ranked its faces and endings, and with D3 chose the arrangement, and but for magnetic metals and some other magnets set the film's thinning and inner displacements and each slab's far face, which DFT holds as they are. r²SCAN+rVV10 in our DFT code (PAW, 480 eV, dipole correction) relaxed up to 6 Å on each side of the interface, and the same atoms of each slab alone, for up to three pairs of endings. The values are those of the pair with the highest work of separation less the cost of its two cuts, which is the potential's less what the bare slabs gain in DFT. Band edges are those of the unstrained bulk crystals in HSE06, plus any spin–orbit shift, lined up by the atoms' potentials in each slab's middle, and followed to the interface along any field there. The spin–orbit shifts of GeTe are HSE06's own, on that build. They're how far the whole zone's edges move, against the mean potential, when the coupling is turned on.", "check_against_measurements": {"summary": "The barriers were compared with published measurements on 249 pairs, whatever face was measured and with a pair's two barriers related by its measured gap, and were 0.45 eV off for electrons and 0.53 for holes (root mean square), with the largest misses on wide gaps. Their differences between two substrates under one metal beat predicting none, though for electrons only narrowly without the gaps of over 5 eV, but those between two metals on one substrate didn't: they were 0.44 eV off against 0.38, though 70% of those measured at 0.2 eV or more had the right sign. The works were compared with those of 62 pairs, mostly from liquid drops on ceramics or glass and then raised by 28% (the median by which the solid metals' calculated surface energies exceed their liquids' measured surface tensions), and were 0.76 J/m² too high on average, most of all on nitrides, SiC and diamond, and their differences were worse than predicting none (1.04 against 0.54 J/m²). The dipole is unchecked. Where two metals' barriers were calculated to differ by 0.65 eV or more, the measured difference was typically a third of that, so a ranking of metals is the calculation's, and may not hold in real contacts. The 25 electron barriers that were calculated at 0.6 eV or less, with 1.5 eV or more for holes, were 0.5 eV too low on average. About a fifth of the library was added after this comparison: most of its magnets, ordered alloys and semimetals, every crystal of over 24 atoms, and those with Pr, Nd or a noble gas. Eleven electron barriers with those metals, seven of them Cr's, were then 0.77 eV off, or 0.43 without Cr on BN, which was 2.2 eV too low. Three more were stopped unfinished.", "properties": {"electron barrier": {"bar": "missed, with an error in a change of substrate of 0.63 eV, against a bar of 0.40 and 1.31 for predicting no change", "least_change_taken_as_resolved": "0.65 eV"}, "hole barrier": {"bar": "missed, with an error in a change of substrate of 0.80 eV, against a bar of 0.40 and 1.71 for predicting no change", "least_change_taken_as_resolved": "0.8 eV"}}, "failed": {"a barrier's change between two metals on one substrate": "an error of 0.44 eV, against a bar of 0.40 and 0.38 for predicting no change", "work of separation": "an error in a change of 1.04 J/m², against a bar of 0.45 and 0.54 for predicting no change"}}, "known_limit": "Against measurements of liquid metals on crystals with a gap, this method's works of separation did worse than predicting no change. They are those of ideal, clean faces, and can be many times the measured ones, above all on diamond, SiC and nitrides. Where our DFT code holds a lanthanide's 4f shell in the core, it uses pslibrary's PAW files with an added f projector. That projector was set by agreement with VASP, so a repeat in VASP isn't wholly independent. Our DFT code often warns that a k-mesh, which is shifted off Γ, lacks the crystal's symmetry. For 107 bulk crystals with that warning, the HSE06 gaps were within 0.1 eV of VASP's. Its effect on the slabs is untested.", "warnings": ["The 4f electrons of Sm are held in the core, as for a trivalent atom, by pslibrary's PAW files with an added f projector that was set by agreement with VASP.", "Nothing tests how far the two crystals would react in time, or whether this interface could be grown. Other faces, endings or oxygen contents can give very different values."], "caution": "Some of these results are doubtful; see the notes after them.", "substrate": {"formula": "GeTe", "space_group": "R3m", "lattice_lengths_A": [4.177, 4.177, 10.751], "face": "(11-20)", "cells_in_the_ending": 1, "outer_planes_before_relaxing": "GeTe, GeTe at 2.1 Å", "on_the_relaxed_bare_face": "each element's outermost atom lies at a depth of 0.0 Å for Te and 0.2 Å for Ge", "hse06_gap_eV": 0.6, "r2scan_rvv10_gap_without_spin_orbit_coupling_eV": 0.55, "spin_orbit_coupling_included": true, "bare_ionisation_energy_eV": 4.67, "bare_electron_affinity_eV": 4.07}, "film": {"formula": "Sm", "space_group": "P6_3/mmc", "lattice_lengths_A": [3.631, 3.631, 11.685], "face": "(0001)", "cells_in_the_ending": 1, "outer_planes_before_relaxing": "Sm, Sm at 2.9 Å", "note": "The lattice lengths are the unstrained crystal's, and the bare levels the strained film's.", "bare_work_function_eV": 3.43}, "fit": "12 cells of Sm(0001) on 5 of GeTe(11-20), with [11-20] along [0001], in 129.6 Å² and 158 atoms; the film is strained by −1.3% and −4.2% in the plane and +1.8% along its normal", "values": {"electron_barrier_eV": 0.32, "hole_barrier_eV": 0.28, "work_of_separation_J_per_m2": 3.67, "shortest_distance_across_A": 2.83, "interface_dipole_eV": -0.96}, "standard_errors": {}, "definitions": {"electron_barrier_eV": "The substrate's conduction edge less the Fermi level.", "hole_barrier_eV": "The Fermi level less the substrate's valence edge.", "work_of_separation_J_per_m2": "The energy to part the interface into two relaxed slabs, with the film still strained.", "shortest_distance_across_A": "The shortest distance between an atom of the substrate and one of the film.", "interface_dipole_eV": "How far joining raises the film's levels against the substrate's, from where a common vacuum level puts them."}, "search": ["the learned potential PET-MAD, with D3's dispersion, relaxed 32 placings, and has a work of separation of 2.23 J/m² for this one", "GeTe ends, before relaxing and in one cell of its face, in GeTe, GeTe at 2.1 Å", "Sm ends, before relaxing and in one cell of its face, in Sm, Sm at 2.9 Å", "the potential has no spin, and was given Y in place of Sm"], "other_endings": [], "bonding": "shortest distance across 2.83 Å (Sm–Ge, the film's atom first); contacts within 1.17 times their covalent radii and 0.7 Å of both atoms' shortest: Sm–Ge 28.5 per nm² at 2.83–3.63 Å, Sm–Te 19.3 per nm² at 3.00–3.39 Å", "structure": {"cell_A": [[-8.92, -6.002, 0.0], [3.758, -12.004, 0.0], [0.0, 0.0, 46.08]], "symbols": "Ge Te Ge Te Ge Te Ge Te Ge Te Ge Te Ge Te Ge Te Ge Te Ge Te Ge Te Ge Te Ge Te Ge Te Ge Te Ge Te Ge Te Ge Te Ge Te Ge Te Ge Te Ge Te Ge Te Ge Te Ge Te Ge Te Ge Te Ge Te Ge Te Ge Te Ge Te Ge Te Ge Te Ge Te Ge Te Ge Te Ge Te Ge Te Ge Te Ge Te Ge Te Ge Te Ge Te Ge Te Ge Te Ge Te Ge Te Ge Te Ge Te Ge Te Ge Te Ge Te Ge Te Ge Te Ge Te Sm Sm Sm Sm Sm Sm Sm Sm Sm Sm Sm Sm Sm Sm Sm Sm Sm Sm Sm Sm Sm Sm Sm Sm Sm Sm Sm Sm Sm Sm Sm Sm Sm Sm Sm Sm Sm Sm Sm Sm Sm Sm Sm Sm Sm Sm Sm Sm", "substrate_atoms": 110, "positions_from_the_learned_potential_A": [[-0.58, -5.93, 7.22], [-0.78, -9.24, 6.95], [-2.8, -9.07, 8.83], [-2.8, -6.22, 9.02], [-0.37, -5.92, 11.3], [-0.74, -9.21, 11.22], [-2.6, -9.02, 13.28], [-2.75, -6.21, 13.28], [-0.3, -6.01, 15.37], [-0.73, -9.21, 15.37], [-2.6, -9.02, 17.46], [-2.75, -6.21, 17.46], [-0.3, -6.01, 19.55], [-0.73, -9.21, 19.55], [-2.6, -9.02, 21.63], [-2.75, -6.21, 21.63], [-0.51, -6.08, 23.84], [-0.67, -9.21, 23.8], [-2.72, -8.98, 25.76], [-2.67, -6.22, 25.79], [0.54, -6.21, 28.41], [-0.77, -10.17, 28.41], [3.46, -11.94, 7.22], [-0.5, -3.24, 6.95], [-2.52, -3.07, 8.83], [1.24, -12.22, 9.02], [3.67, -11.93, 11.3], [-0.46, -3.21, 11.22], [-2.32, -3.01, 13.28], [1.29, -12.21, 13.28], [-0.02, -0.01, 15.37], [-0.45, -3.21, 15.37], [-2.32, -3.01, 17.46], [1.29, -12.21, 17.46], [-0.02, -0.01, 19.55], [-0.45, -3.21, 19.55], [-2.32, -3.01, 21.63], [1.29, -12.21, 21.63], [-0.1, -0.1, 23.8], [-0.48, -3.23, 23.82], [-2.49, -2.99, 25.69], [1.35, -12.24, 25.73], [-5.17, -17.95, 28.32], [-0.61, -2.69, 28.31], [-5.18, -11.94, 7.22], [-5.38, -15.25, 6.95], [1.52, -9.07, 8.83], [1.52, -6.22, 9.02], [-4.97, -11.93, 11.3], [-5.34, -15.21, 11.22], [1.72, -9.02, 13.28], [1.57, -6.21, 13.28], [-4.9, -12.02, 15.37], [-5.33, -15.21, 15.37], [1.72, -9.02, 17.46], [1.57, -6.21, 17.46], [-4.9, -12.02, 19.55], [-5.33, -15.21, 19.55], [1.72, -9.02, 21.63], [1.57, -6.21, 21.63], [-4.91, -12.08, 23.78], [-5.36, -15.23, 23.83], [1.58, -8.97, 25.76], [1.44, -6.19, 25.82], [-4.74, -11.77, 27.94], [-5.2, -14.63, 28.06], [-4.9, -5.93, 7.22], [-5.1, -9.24, 6.95], [-7.12, -9.07, 8.83], [-7.12, -6.22, 9.02], [-4.69, -5.92, 11.3], [-5.06, -9.21, 11.22], [-6.92, -9.02, 13.28], [-7.07, -6.21, 13.28], [-4.62, -6.01, 15.37], [-5.05, -9.21, 15.37], [-6.92, -9.02, 17.46], [-7.07, -6.21, 17.46], [-4.62, -6.01, 19.55], [-5.05, -9.21, 19.55], [-6.92, -9.02, 21.63], [-7.07, -6.21, 21.63], [-4.82, -6.06, 23.85], [-4.97, -9.21, 23.87], [-6.96, -8.94, 25.85], [-7.08, -6.19, 25.71], [-1.9, -6.11, 28.47], [-4.94, -8.61, 27.97], [-0.86, -11.94, 7.22], [-4.82, -3.24, 6.95], [-3.08, -15.07, 8.83], [-3.08, -12.22, 9.02], [-0.65, -11.93, 11.3], [-1.02, -15.21, 11.22], [-2.88, -15.02, 13.28], [-3.03, -12.21, 13.28], [-0.58, -12.02, 15.37], [-4.77, -3.21, 15.37], [-2.88, -15.02, 17.46], [-3.03, -12.21, 17.46], [-0.58, -12.02, 19.55], [-1.01, -15.21, 19.55], [-2.88, -15.02, 21.63], [-3.03, -12.21, 21.63], [-0.59, -12.03, 23.76], [-4.79, -3.24, 23.86], [-3.07, -15.09, 25.84], [-3.01, -12.25, 25.93], [1.06, -12.47, 28.56], [-5.33, -4.04, 28.19], [-4.29, -15.47, 39.13], [-6.9, -5.19, 36.29], [-5.2, -17.3, 33.54], [-7.2, -4.88, 30.45], [-4.48, -11.97, 39.13], [-3.34, -13.69, 36.29], [-5.29, -14.02, 33.13], [-2.92, -13.58, 29.84], [-4.68, -8.47, 39.13], [-3.54, -10.19, 36.29], [-5.62, -10.38, 33.16], [-3.46, -10.15, 30.22], [-4.88, -4.97, 39.13], [-3.74, -6.69, 36.29], [-5.89, -6.84, 33.17], [-4.04, -6.53, 30.19], [1.66, -11.47, 39.13], [-0.96, -1.19, 36.29], [0.78, -13.48, 33.54], [-0.85, -1.01, 30.98], [1.46, -7.97, 39.13], [2.6, -9.69, 36.29], [0.55, -9.87, 33.4], [2.08, -9.93, 30.1], [1.27, -4.47, 39.13], [-6.51, -12.19, 36.29], [0.48, -6.44, 33.41], [-6.31, -12.42, 30.29], [-7.85, -6.97, 39.13], [-6.71, -8.69, 36.29], [0.24, -2.91, 33.48], [-6.91, -8.64, 30.2], [-1.32, -13.47, 39.13], [-3.93, -3.19, 36.29], [-2.06, -15.29, 33.16], [-3.36, -3.04, 30.08], [-1.51, -9.97, 39.13], [-0.37, -11.69, 36.29], [-2.57, -11.87, 33.33], [-0.41, -11.83, 30.99], [-1.71, -6.47, 39.13], [-0.57, -8.19, 36.29], [-2.7, -8.36, 33.25], [-0.69, -8.05, 30.52], [-1.9, -2.97, 39.13], [-0.76, -4.69, 36.29], [-2.79, -4.94, 33.25], [-0.54, -4.67, 30.67]], "relaxed_positions_A": [[-0.58, -5.93, 7.22], [-0.78, -9.24, 6.95], [-2.8, -9.07, 8.83], [-2.8, -6.22, 9.02], [-0.37, -5.92, 11.3], [-0.74, -9.21, 11.22], [-2.6, -9.02, 13.28], [-2.75, -6.21, 13.28], [-0.3, -6.01, 15.37], [-0.73, -9.21, 15.37], [-2.6, -9.02, 17.46], [-2.75, -6.21, 17.46], [-0.3, -6.01, 19.55], [-0.73, -9.21, 19.55], [-2.6, -9.02, 21.63], [-2.75, -6.21, 21.63], [-0.57, -6.03, 23.83], [-0.63, -9.2, 23.84], [-2.79, -8.97, 25.74], [-2.72, -6.21, 25.79], [1.04, -7.45, 29.22], [-1.29, -10.24, 28.54], [3.46, -11.94, 7.22], [-0.5, -3.24, 6.95], [-2.52, -3.07, 8.83], [1.24, -12.22, 9.02], [3.67, -11.93, 11.3], [-0.46, -3.21, 11.22], [-2.32, -3.01, 13.28], [1.29, -12.21, 13.28], [-0.02, -0.01, 15.37], [-0.45, -3.21, 15.37], [-2.32, -3.01, 17.46], [1.29, -12.21, 17.46], [-0.02, -0.01, 19.55], [-0.45, -3.21, 19.55], [-2.32, -3.01, 21.63], [1.29, -12.21, 21.63], [-0.05, -0.03, 23.71], [-0.5, -3.2, 23.86], [-2.55, -3.18, 25.71], [1.19, -12.37, 26.0], [-5.02, -17.34, 30.2], [-1.22, -3.82, 28.46], [-5.18, -11.94, 7.22], [-5.38, -15.25, 6.95], [1.52, -9.07, 8.83], [1.52, -6.22, 9.02], [-4.97, -11.93, 11.3], [-5.34, -15.21, 11.22], [1.72, -9.02, 13.28], [1.57, -6.21, 13.28], [-4.9, -12.02, 15.37], [-5.33, -15.21, 15.37], [1.72, -9.02, 17.46], [1.57, -6.21, 17.46], [-4.9, -12.02, 19.55], [-5.33, -15.21, 19.55], [1.72, -9.02, 21.63], [1.57, -6.21, 21.63], [-5.09, -12.06, 23.66], [-5.37, -15.17, 23.78], [1.57, -8.85, 25.67], [1.56, -6.2, 25.66], [-6.82, -9.78, 31.34], [-4.01, -12.72, 29.18], [-4.9, -5.93, 7.22], [-5.1, -9.24, 6.95], [-7.12, -9.07, 8.83], [-7.12, -6.22, 9.02], [-4.69, -5.92, 11.3], [-5.06, -9.21, 11.22], [-6.92, -9.02, 13.28], [-7.07, -6.21, 13.28], [-4.62, -6.01, 15.37], [-5.05, -9.21, 15.37], [-6.92, -9.02, 17.46], [-7.07, -6.21, 17.46], [-4.62, -6.01, 19.55], [-5.05, -9.21, 19.55], [-6.92, -9.02, 21.63], [-7.07, -6.21, 21.63], [-4.69, -6.07, 23.87], [-5.07, -9.17, 23.84], [-6.99, -8.71, 25.8], [-7.17, -6.05, 25.76], [-3.22, -7.01, 31.51], [-4.92, -8.54, 27.87], [-0.86, -11.94, 7.22], [-4.82, -3.24, 6.95], [-3.08, -15.07, 8.83], [-3.08, -12.22, 9.02], [-0.65, -11.93, 11.3], [-1.02, -15.21, 11.22], [-2.88, -15.02, 13.28], [-3.03, -12.21, 13.28], [-0.58, -12.02, 15.37], [-4.77, -3.21, 15.37], [-2.88, -15.02, 17.46], [-3.03, -12.21, 17.46], [-0.58, -12.02, 19.55], [-1.01, -15.21, 19.55], [-2.88, -15.02, 21.63], [-3.03, -12.21, 21.63], [-0.71, -12.03, 23.87], [-4.72, -3.19, 23.71], [-2.83, -14.87, 25.64], [-3.07, -12.09, 25.57], [1.67, -11.62, 31.45], [-5.32, -4.35, 28.45], [-4.07, -15.95, 39.81], [-6.68, -5.66, 36.97], [-4.86, -17.67, 33.42], [-7.04, -3.15, 30.88], [-4.26, -12.45, 39.81], [-3.12, -14.17, 36.97], [-5.12, -14.4, 34.19], [-1.28, -13.46, 27.72], [-4.46, -8.95, 39.81], [-3.32, -10.67, 36.97], [-5.36, -10.8, 34.05], [-3.86, -9.73, 30.54], [-4.66, -5.45, 39.81], [-3.51, -7.17, 36.97], [-5.53, -7.54, 33.52], [-6.05, -6.72, 30.14], [1.88, -11.95, 39.81], [-0.74, -1.66, 36.97], [1.03, -13.73, 33.74], [-0.43, -2.05, 30.79], [1.68, -8.45, 39.81], [2.82, -10.17, 36.97], [0.83, -10.41, 34.17], [1.79, -10.37, 28.44], [1.49, -4.95, 39.81], [-6.29, -12.67, 36.97], [0.58, -6.9, 34.28], [-6.11, -12.79, 31.37], [-7.63, -7.45, 39.81], [-6.49, -9.17, 36.97], [0.41, -3.4, 33.88], [-7.09, -10.68, 28.33], [-1.09, -13.95, 39.81], [-3.71, -3.66, 36.97], [-1.93, -15.87, 34.06], [-3.55, -3.87, 30.89], [-1.29, -10.45, 39.81], [-0.15, -12.17, 36.97], [-2.31, -12.33, 34.05], [-1.16, -12.27, 30.96], [-1.49, -6.95, 39.81], [-0.34, -8.67, 36.97], [-2.41, -8.81, 33.89], [-0.12, -9.03, 31.26], [-1.68, -3.45, 39.81], [-0.54, -5.16, 36.97], [-2.6, -5.34, 34.0], [-0.56, -5.69, 30.93]], "largest_force_eV_per_A": 0.035}, "notes_on_the_results": {"warnings": ["The joined cell has rearranged, moving an atom of Ge in GeTe by 4.5 Å and an atom of Sm in Sm by 3.9 Å, and another search could end elsewhere.", "The crystals have begun to react or mix, and the values include that. These atoms have lost at least half of their shortest bonds to their own crystal, and are bonded to the other: 5 Ge of GeTe (from Te to Sm), 5 Te of GeTe (from Ge to Sm) and 2 Sm of Sm (from Sm to Ge).", "In the joined cell, through much of the slab of Sm, some distances between neighbours have changed by about 0.4 Å beyond any strain, so it may no longer have the structure that is named.", "The comparison with measurements had no search of the whole zone, and took every spin–orbit shift from r²SCAN, so it doesn't test how the edges of GeTe are found here."]}, "run_times": ["structure search with the learned potential PET-MAD and D3 (158 atoms): 290 s on 16 vCPUs (Intel Xeon).", "r²SCAN+rVV10 potentials and edges of a bulk crystal in our DFT code (2 atoms): 11 s on 16 vCPUs (AMD EPYC).", "HSE06 band edges of a bulk crystal in our DFT code (2 atoms): 11 s on 16 vCPUs (AMD EPYC).", "r²SCAN+rVV10 relaxation of a slab in our DFT code, 4 runs (48 to 158 atoms): 84 to 3,868 s each on 16 vCPUs (Intel Xeon).", "r²SCAN+rVV10 single point of a slab in our DFT code (158 atoms): 442 s on 60 vCPUs (AMD EPYC).", "r²SCAN+rVV10 single point of a slab in our DFT code, 2 runs (48 to 110 atoms): 143 to 283 s each on 16 vCPUs (Intel Xeon).", "HSE06 band edges of GeTe, at listed points and over the zone, in our DFT code (2 atoms): 11 s on 16 vCPUs (AMD EPYC).", "HSE06 band edges of GeTe over the zone, without and with spin–orbit coupling, each started from r²SCAN, in our DFT code (2 atoms): 110 s on 16 vCPUs (Intel Xeon)."]}